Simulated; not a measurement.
{"formula": "Fr2SiO2(OH)2", "space_group": "P-1", "property": "relaxed structure and formation energy", "method": {"name": "r²SCAN", "program": "dft", "known_error": "On oxides and halides in our tests, it missed measured formation enthalpies by 0.07 eV per atom and volumes by 1% on average."}, "notes": ["DFT took every step of the relaxation. No distortion of lower symmetry was looked for, except any that an order of spins or orbitals brings, so the crystal may be unstable against one.", "The values with spin–orbit coupling rest on a further run, with no atom moved. All the others leave it out.", "The hull is built from a list of measured and predicted phases of these elements, in the same method. Most of those were relaxed by a learned potential and then loosely by DFT, which in a few left the potential's cell as it was.", "The formation energy leaves out zero-point energy, which matters with so much hydrogen.", "A label such as Fr1 counts that element's sites, in the structure's order.", "Nearly all the compounds of Fr from which the hull is built are copies of like elements' compounds, so a missing competing phase is likelier than usual.", "Francium has no stable isotope, so this crystal is radioactive.", "The gap in r²SCAN is typically 20 to 30% too narrow, by our tests."], "caution": "Some of these results are doubtful; see the notes after them.", "values": {"formation_energy_eV_per_atom": -2.002, "energy_above_hull_meV_per_atom": 9, "band_gap_eV": 4.16, "gap_is_direct": false, "least_direct_gap_eV": 4.24, "density_g_per_cm3": 5.83, "volume_Å3_per_atom": 17.1, "magnetic_order": "none", "formation_energy_with_spin_orbit_eV_per_atom": -2.003, "band_gap_with_spin_orbit_eV": 4.16, "least_direct_gap_with_spin_orbit_eV": 4.23, "dimensions_of_bonding": 3, "is_polar": false, "nearest_neighbours_Å": {"H–O": 0.98, "Si–O": 1.59, "Fr–O": 3.05}, "neighbours": {"Fr1": "8 O at 3.11 to 3.70 Å [2 more O at 4.05 to 4.13 Å]", "Fr2": "9 O at 3.05 to 3.78 Å and 2 Si at 3.64 and 3.75 Å [1 more O at 4.51 Å]", "H1": "1 O at 1.03 Å, facing 1 O at 1.52 Å (O–H···O 172°)", "H2": "1 O at 0.98 Å, facing 1 O at 1.81 Å (O–H···O 164°)", "Si": "4 O at 1.59 to 1.70 Å [SiO₄ tetrahedron, angles 104 to 116°]", "O1": "1 H at 0.98 Å, 1 Si at 1.70 Å and 4 Fr at 3.22 to 3.39 Å", "O2": "1 Si at 1.59 Å and 5 Fr at 3.05 to 3.50 Å", "O3": "1 H at 1.03 Å, 1 Si at 1.68 Å and 4 Fr at 3.46 to 3.78 Å", "O4": "1 H at 1.52 Å (bonded to another atom), 1 Si at 1.61 Å and 4 Fr at 3.11 to 3.54 Å"}, "shortest_distances_of_other_pairs_Å": {"Fr–Fr": 3.96}, "lowest_mixture_of_other_formulas": [{"formula": "Fr4Si3O8", "space_group": "P-1", "share_of_atoms": 0.556, "formation_energy_eV_per_atom": -2.603, "structure_is_by_analogy": true}, {"formula": "FrOH·H2O", "space_group": "Amm2", "share_of_atoms": 0.444, "formation_energy_eV_per_atom": -1.269, "structure_is_by_analogy": true}], "energy_above_that_mixture_meV_per_atom": 9}, "structure": {"cell": {"a": 6.454, "b": 6.278, "c": 8.034, "alpha": 89.96, "beta": 71.01, "gamma": 90.5}, "sites": [["Fr", "2i", 0.1656, 0.2636, 0.3301], ["Fr", "2i", 0.2157, 0.7547, 0.0092], ["H", "2i", 0.34, 0.6334, 0.5175], ["H", "2i", 0.311, 0.9564, 0.5822], ["Si", "2i", 0.3595, 0.2726, 0.7205], ["O", "2i", 0.2319, 0.0513, 0.678], ["O", "2i", 0.3478, 0.2593, 0.9213], ["O", "2i", 0.3828, 0.7474, 0.4191], ["O", "2i", 0.2444, 0.477, 0.668]], "relaxed_in": "r²SCAN", "before_relaxation": {"source": "a guess, made by putting other elements into another crystal's structure, with its cell estimated from like compounds, by learned potentials and a fit to DFT's volumes", "space_group": "P-1", "cell": {"a": 6.39, "b": 6.586, "c": 8.364, "alpha": 74.7, "beta": 70.71, "gamma": 80.3}, "sites": [["Fr", "2i", 0.1753, 0.1924, 0.3167], ["Fr", "2i", 0.2206, 0.773, 0.0448], ["H", "2i", 0.2296, 0.5012, 0.5168], ["H", "2i", 0.3983, 0.6995, 0.5841], ["Si", "2i", 0.3725, 0.368, 0.7308], ["O", "2i", 0.1837, 0.3828, 0.6209], ["O", "2i", 0.2725, 0.2579, 0.9328], ["O", "2i", 0.3843, 0.7312, 0.3742], ["O", "2i", 0.3874, 0.6324, 0.7095]]}}, "notes_on_the_results": {"notes": ["The crystal's relaxation moved far from the starting structure.", "Started from a learned potential's guess instead, DFT relaxes the crystal into another form, which isn't clearly lower.", "The formation energy is relative to bcc Fr (a calculated form, as the solid has never been made), H₂ molecules, diamond Si and O₂ molecules.", "Another structure of this formula, one built by analogy with a form of Cs₂H₂SiO₄, in space group P-1 too but with its atoms arranged differently, lies 42 meV per atom above the crystal.", "No moments survive from a start with parallel spins.", "The band gap is indirect, from the zone-boundary point k = (0, 0, 0.5) to Γ. The least direct gap lies at Γ. Here k is in the reciprocal axes of the conventional cell."]}, "run_times": {"relaxation_and_ground_state": ["The learned potential PET-MAD, first guess at the structure, which DFT may not use (18 atoms): 23 s on 4 vCPUs (AMD EPYC).", "r²SCAN single point, 4 runs (18 atoms): from 24 s (120 k-points) to 32 s (36 k-points, spin-polarised) on 16 vCPUs (Intel Xeon), summing to 1.9 min.", "r²SCAN single point (18 atoms, 24 k-points): 35 s on 4 vCPUs (Intel Xeon).", "r²SCAN relaxation, 5 runs (18 atoms): from 17 s (36 k-points, 2 steps) to 3.3 min (36 k-points, 23 steps) on 16 vCPUs (Intel Xeon), summing to 6.9 min.", "r²SCAN relaxation, unconverged (18 atoms, 36 k-points, 40 steps): 5.8 min on 16 vCPUs (Intel Xeon).", "r²SCAN single point with band energies (18 atoms, 36 k-points, bands at 100 k-points): 21 s on 16 vCPUs (Intel Xeon).", "r²SCAN single point with band energies (18 atoms, 36 k-points, bands at 14 k-points): 30 s on 4 vCPUs (Intel Xeon).", "r²SCAN+SOC single point with band energies (18 atoms, 24 k-points, bands at 13 k-points): 86 s on 16 vCPUs (Intel Xeon).", "Together these used 4.5 vCPU-hours."]}}